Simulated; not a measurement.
{"reaction": "Ti(N(CH3)2)4 + BH3 → TiH(N(CH3)2)3 + BH2N(CH3)2", "what": "Exchange of ligands in the gas: N(CH3)2 on Ti changes places with H on the B of BH3.", "about": "One reaction of two uncharged molecules in the gas. The first is a precursor for atomic layer or chemical vapour deposition, a fragment of one or the product of its earlier exchanges, and the other a co-reactant, etchant, by-product or radical that it may meet. Such reactions run where doses overlap, and are only analogues of those on a surface. The reaction was listed by rule, so the same pair may react faster in another way, and its molecules may never have been made. Each is taken as a monomer, though some, such as BH3 and many of Al's, dimerise. Formulas show which atoms are joined, and no multiple bonds.", "method": {"program": "PySCF 2.15.1, in Gaussian basis sets with density fitting. Elements beyond Kr have scalar-relativistic core potentials, and lighter ones no relativity.", "search": "The learned potential OrbMol-v2 searched each molecule's shapes, conformers and spins. It sought the path from random guesses with the bonds half made, and by drawing the free molecules together, and followed each saddle down on both sides. Isomers of one complex are taken to interconvert freely.", "structures": "The lowest few forms of each molecule and the lowest path's saddles were relaxed in ωB97X-D3(BJ), in def2-TZVP with def2-SVP on C and H. So were that path's intermediates, and the reactants' complex and the deepest one where the potential binds them by over 34 kJ/mol, in one whole spin. That functional also gave the harmonic vibrations (by finite differences), the dipoles, the Mayer bond orders and the Hirshfeld charges, whose free atoms are spherical, spin-restricted Hartree–Fock ones.", "energies": "Single points on those structures in def2-TZVPD, with no counterpoise correction. ωB97M-V is the main method, and each molecule has the spin that is lowest in it. Open shells are unrestricted, and so is a singlet saddle, pair's complex or molecule with a partly filled d shell, where ωB97X-D3(BJ) finds that lower. Those states were tested for stability only in that functional, from which the others start. The d⁰ molecules of Cr, Ru and Os were tested too, unless a doubt says otherwise, but are taken as open shells only where all four functionals prefer that by 8 kJ/mol or more, since exact exchange favours it. Other singlet molecules are restricted and untested. r²SCAN has no exact exchange, and usually puts barriers too low. Spin–orbit coupling is left out, but for the levels of free O, OH and halogen atoms, which are from separate first-order PBE0 runs in our DFT code.", "thermal_terms": "Ideal gases at 1 bar, of rigid rotors with unscaled harmonic vibrations, each in one conformer. The entropy of modes under about 100 cm⁻¹ is damped by Grimme's formula. All the methods share these terms.", "rates": "Transition-state theory from the free reactants over each saddle, with Eckart's tunnelling. That is in series with their meeting, as hard spheres 5 Å across, and with the products' parting, by detailed balance with such a meeting (or for a single product, with its falling apart at kT/h). They're forward rates, in the limit of high pressure, with any complex in a steady state. An error of 10 kJ/mol changes one eightfold at 300 °C. The shared entropies' error can be tenfold too, and isn't in the spread."}, "known_errors": ["Against measurements on small molecules, ωB97M-V missed three of our five marks. Its reaction enthalpies are off by 7 kJ/mol on average (8%) in 27 cases with no transition metal, which passed, and by 20 (24%) in 14 with one, which missed. Its 16 rates of abstraction are off threefold on average, which passed. Its 12 other rates are off twentyfold, and their changes between like cases by 106%, which missed. The worst are its only two of transition metals: Ti(NMe2)4 with NH3 is ten million times too slow, for no known reason, and Fe(CO)4 with H2, which changes spin, 20,000 times too fast. Its 20 activation energies are off by 7 kJ/mol (42%), which missed. In that order CCSD(T), which lacks that Ti case, is off by 6%, 16%, elevenfold, eightfold and 21%. Four more cases have no calculated rate. Nearly all the rates are of silanes and germanes, and none is of Mo, W, Ru, Rh or Ir, nor of an exchange between centres, a silylation, an addition to an oxo or a transfer of O.", "In 47 random cases with a rate, most of them small, a separate search from other random starts gave one over ten times higher in 1 (2%), by 300,000 times, and over ten times lower in 2.", "DFT refines only the potential's lowest saddle for a stage, unless that fails. "], "molecules": {"Ti(N(CH3)2)4": {"spin": "singlet", "reacting_bonds": ["Ti–N 1.90 Å, order 0.96"], "dipole_D": 0.0, "symmetry_number": 2}, "BH3": {"spin": "singlet", "reacting_bonds": ["B–H 1.20 Å, order 0.98"], "charges_e": ["B +0.18"], "dipole_D": 0.0, "symmetry_number": 6}, "TiH(N(CH3)2)3": {"spin": "singlet", "reacting_bonds": ["Ti–H 1.73 Å, order 0.92"], "dipole_D": 1.98, "symmetry_number": 3}, "BH2N(CH3)2": {"spin": "singlet", "reacting_bonds": ["B–N 1.39 Å, order 1.45"], "charges_e": ["B +0.10"], "dipole_D": 2.03, "symmetry_number": 2}}, "reaction_enthalpy_at_298_K_kJ_mol": {"ωB97M-V": -77.2, "PW6B95-D3(BJ)": -77.5, "PBE0-D3(BJ)": -73.2, "r²SCAN-D4": -69.5, "range": "8.0 kJ/mol, 11% of their mean size", "signs": "agree"}, "of_which_zero_point_kJ_mol": 11.0, "reaction_entropy_at_298_K_J_mol_K": 7.7, "ωB97M-V_reaction_free_energy_at_1_bar_kJ_mol": {"100 °C": -81.0, "200 °C": -83.1, "300 °C": -85.3, "400 °C": -87.7}, "paths": [{"whole_spin": "singlet", "tries": 136, "path": "The lowest found. A lower one may exist.", "stages": [{"no_barrier": "On the potential the free reactants can fall together into an intermediate with both the old and the new bonds with no barrier. ωB97X-D3(BJ) single points at 21 places on that approach, from +8 to -195 kJ/mol over those molecules in their lowest spins, show none over 4 kJ/mol, though one between two of them wouldn't show, and that functional and basis tend to bind more than ωB97M-V does."}, {"saddle_between": "an intermediate with both the old and the new bonds and the products' complex, by descents in DFT", "imaginary_mode_cm-1": "127i", "enthalpy_over_the_free_reactants_at_298_K_kJ_mol": {"ωB97M-V": -81.0, "PW6B95-D3(BJ)": -90.7, "PBE0-D3(BJ)": -89.4, "r²SCAN-D4": -85.0, "range": "9.7 kJ/mol, 11% of their mean size", "signs": "agree"}, "of_which_zero_point_kJ_mol": 13.6, "entropy_at_298_K_J_mol_K": -160.3, "parting": ["Ti–N 3.67 Å, order 0.02", "B–H 1.76 Å, order 0.27"], "forming": ["Ti–H 1.74 Å, order 0.72", "B–N 1.42 Å, order 1.22"], "other_bonds_between_the_two": ["Ti–B 3.18 Å, order 0.17"], "charge_on_the_first_reactants_atoms_e": 0.24, "structure_Å": "Ti 0.00 0.00 0.00; C 1.11 2.22 -1.76; H 2.01 2.81 -1.51; H 1.05 2.16 -2.86; H 0.23 2.77 -1.40; N 1.16 0.91 -1.16; C 2.30 0.11 -1.57; H 2.27 -0.88 -1.09; H 3.25 0.58 -1.27; H 2.32 -0.04 -2.67; C -1.43 -2.37 0.12; H -1.55 -1.85 1.09; H -2.44 -2.54 -0.30; H -0.98 -3.36 0.35; N -0.59 -1.60 -0.77; C -0.37 -2.22 -2.06; H 0.26 -1.57 -2.69; H 0.14 -3.20 -1.96; H -1.32 -2.39 -2.59; C -2.90 0.91 0.29; H -3.32 1.76 -0.29; H -3.42 0.88 1.27; H -3.12 -0.02 -0.25; N -1.47 1.06 0.46; C -1.07 2.26 1.16; H 0.03 2.28 1.28; H -1.36 3.18 0.61; H -1.50 2.31 2.17; C 2.85 2.42 1.52; H 2.07 3.12 1.15; H 3.64 3.04 1.99; H 3.29 1.92 0.65; N 2.33 1.45 2.44; C 1.78 2.03 3.65; H 0.93 2.70 3.44; H 1.43 1.23 4.32; H 2.54 2.62 4.19; B 2.32 0.05 2.18; H 0.77 -0.43 1.51; H 2.96 -0.35 1.25; H 2.08 -0.69 3.10"}], "lowest_complexes_found": [{"what": "an intermediate with both the old and the new bonds", "enthalpy_over_the_free_reactants_at_298_K_kJ_mol": {"ωB97M-V": -182.0, "PW6B95-D3(BJ)": -192.1, "PBE0-D3(BJ)": -191.1, "r²SCAN-D4": -186.6, "range": "10.1 kJ/mol, 5% of their mean size", "signs": "agree"}, "entropy_at_298_K_J_mol_K": -180.7, "parting": ["Ti–N 2.15 Å, order 0.41", "B–H 1.25 Å, order 0.76"], "forming": ["Ti–H 2.11 Å, order 0.16", "B–N 1.55 Å, order 0.86"], "other_bonds_between_the_two": ["Ti–B 2.31 Å, order 0.28", "Ti–H 2.20 Å, order 0.12"], "charge_on_the_first_reactants_atoms_e": 0.23}]}], "rates": {"°C": [100, 200, 300, 400], "log10_rate_constant_cm3_per_molecule_and_s": {"ωB97M-V": [-9.2, -9.2, -9.1, -9.1], "PW6B95-D3(BJ)": [-9.2, -9.2, -9.1, -9.1], "PBE0-D3(BJ)": [-9.2, -9.2, -9.1, -9.1], "r²SCAN-D4": [-9.2, -9.2, -9.1, -9.1], "range": [0.0, 0.0, 0.0, 0.0]}, "ωB97M-V_log10_chance_per_collision": [0.0, 0.0, 0.0, 0.0], "ωB97M-V_limited_at_300_°C_by": "the reactants' meeting, so this is only a ceiling, and the need to line up can make the real rate far lower", "ωB97M-V_tunnelling_factor_at_the_highest_saddle": [1.0, 1.0, 1.0, 1.0]}, "doubts": ["Some of these results are doubtful; see the notes after them."], "notes_on_the_results": {"doubts": ["Its highest saddle lies below the free reactants in electronic energy, where transition-state theory overstates the rate."]}, "run_times": ["search over shapes, conformers and spins, with the learned potential OrbMol-v2, 2 runs (29 to 37 atoms): 90 to 112 s each on 16 vCPUs (Intel Xeon).", "ωB97X-D3(BJ) relaxations and vibrations, and single points in four functionals, in PySCF, 2 runs (29 to 37 atoms): 2,161 to 5,897 s each on 16 vCPUs (AMD EPYC, Intel Xeon).", "search over shapes, conformers and spins, with the learned potential OrbMol-v2, 2 runs (4 to 12 atoms): 12 to 28 s each on 4 vCPUs (AMD EPYC).", "ωB97X-D3(BJ) relaxations and vibrations, and single points in four functionals, in PySCF, 2 runs (4 to 12 atoms): 14 to 255 s each on 4 vCPUs (AMD EPYC).", "search for a reaction's path, with the learned potential OrbMol-v2 (41 atoms): 5,736 s on 16 vCPUs (AMD EPYC).", "ωB97X-D3(BJ) single points along a path, in PySCF (41 atoms): 712 s on 32 vCPUs (AMD EPYC).", "ωB97X-D3(BJ) saddle search and vibrations, and single points in four functionals, in PySCF (41 atoms): 10,576 s on 32 vCPUs (AMD EPYC).", "ωB97X-D3(BJ) relaxation of a complex, its vibrations, and single points in four functionals, in PySCF (41 atoms): 5,950 s on 32 vCPUs (AMD EPYC)."]}